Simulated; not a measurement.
{"formula": "BaPtIn2Ge", "space_group": "I4mm", "property": "Bader charges", "method": {"name": "r²SCAN, with Bader's analysis of the density", "program": "our DFT code", "known_error": "In our tests on over 100 crystals, our DFT code's and VASP's mean charges of an element differed by 0.01 e in the median, and by about 0.3 e at most, in perchlorates, where our DFT code's match a calculation with all the electrons."}, "notes": ["A Bader charge is not an oxidation state: in a salt it's usually smaller, and in an alloy it also counts how the atoms share the space.", "Our own script averages the atoms' charges, and gives any maximum of the density on a bond between two like atoms of a non-metal or metalloid to those atoms.", "Electrons between the atoms, as in an electride, count as an atom's unless the density has a maximum there.", "The values leave out spin–orbit coupling."], "values": {"mean_charges_e": {"Ba": 1.27, "Pt": -1.31, "In": 0.32, "Ge": -0.61}, "mean_basin_volumes_Å3": {"Ba": 26.3, "Pt": 28.0, "In": 22.7, "Ge": 25.4}}, "structure": {"cell": {"a": 4.678, "c": 11.43}, "sites": [["Ba", "2a", 0, 0, 0], ["Pt", "2a", 0, 0, 0.3703], ["In", "4b", 0, 0.5, 0.2478], ["Ge", "2a", 0, 0, 0.5866]], "relaxed_in": "r²SCAN", "starting_structure": "a guess, made by putting other elements into another crystal's structure, and relaxing or resizing it with learned potentials"}, "ground_state": {"method": "r²SCAN", "program": "our DFT code", "energy_above_hull_meV_per_atom": 0, "magnetic_order": "none"}, "run_times": {"this_property": ["Our DFT code, r²SCAN single point with Bader charges (5 atoms, 864 k-points): 26 s on 4 vCPUs (AMD EPYC)."]}}